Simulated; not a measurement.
{"material": "I-42d CuAlS₂(101) on Pnma SrTa₂O₆(100)", "family": "junctions of semiconductors and insulators", "design": {"substrate": "SrTa2O6", "film": "CuAlS2", "fit": 1}, "method": "One abrupt interface between two stoichiometric slabs in vacuum, at 0 K, with the film strained to the substrate. Indices are on the axes of each space group's standard setting. Each crystal was relaxed beforehand in r²SCAN+rVV10 in VASP. The learned potential PET-MAD ranked its faces and endings, and with D3 chose the arrangement, and but for magnetic metals and some other magnets set the film's thinning and inner displacements and each slab's far face, which DFT holds as they are. r²SCAN+rVV10 in our DFT code (PAW, 480 eV, dipole correction) relaxed up to 6 Å on each side of the interface, and the same atoms of each slab alone, for up to three pairs of endings. The values are those of the pair with the highest work of separation less the cost of its two cuts, which is the potential's less what the bare slabs gain in DFT. Band edges are those of the unstrained bulk crystals in HSE06, plus any spin–orbit shift from r²SCAN in VASP, lined up by the atoms' potentials in each slab's middle, and followed to the interface along any field there.", "check_against_measurements": {"summary": "The valence offsets were compared with published measurements on 103 pairs, whatever face was measured, and the conduction offsets on 40, many of them derived from measured gaps. They were 0.91 and 0.93 eV off (root mean square). Half of the valence offsets were within 0.38 eV, but 19 missed by over 1 eV, and the worst by 3.9 eV. Sorted afterwards, those with a face that is said to be made neutral by a partly filled plane, or with a warning of a field, did no better than predicting no change, and those with a gap of over 6 eV were about 1.2 eV off. The work and the dipole are unchecked. About a fifth of the library was added after this comparison: most of its magnets, ordered alloys and semimetals, every crystal of over 24 atoms, and those with Pr, Nd or a noble gas.", "properties": {"valence offset": {"bar": "missed, with a mean error in a change of 0.92 eV, against a bar of 0.35 and 1.76 for predicting no change", "least_change_taken_as_resolved": "0.95 eV"}, "conduction offset": {"bar": "missed, with a mean error in a change of 0.70 eV, against a bar of 0.35 and 1.42 for predicting no change", "least_change_taken_as_resolved": "0.95 eV"}}}, "known_limit": "Our DFT code often warns that a k-mesh, which is shifted off Γ, lacks the crystal's symmetry. For 107 bulk crystals with that warning, the HSE06 gaps were within 0.1 eV of VASP's. Its effect on the slabs is untested.", "warnings": ["Only those faces of SrTa₂O₆ that have small cells were tried, so it may have one of lower energy.", "Nothing tests how far the two crystals would react in time, or whether this interface could be grown. Other faces, endings or oxygen contents can give very different values."], "substrate": {"formula": "SrTa2O6", "space_group": "Pnma", "lattice_lengths_A": [11.004, 7.622, 5.608], "face": "(100)", "cells_in_the_ending": 1, "outer_planes_before_relaxing": "SrO₂, Ta₂O₂ at 1.3 Å, O₂ at 2.1 Å, O₂ at 2.9 Å", "on_the_relaxed_bare_face": "each element's outermost atom lies at a depth of 0.0 Å for O, 0.4 Å for Sr and 1.6 Å for Ta", "hse06_gap_eV": 4.8, "r2scan_rvv10_gap_without_spin_orbit_coupling_eV": 3.81, "spin_orbit_coupling_included": true, "bare_ionisation_energy_eV": 7.82, "bare_electron_affinity_eV": 3.02}, "film": {"formula": "CuAlS2", "space_group": "I-42d", "lattice_lengths_A": [5.277, 5.277, 10.446], "face": "(101)", "cells_in_the_ending": 1, "outer_planes_before_relaxing": "S, Al at 0.6 Å, S at 1.1 Å, Al at 1.7 Å", "on_the_relaxed_bare_face": "each element's outermost atom lies at a depth of 0.0 Å for S, 1.1 Å for Al and 3.0 Å for Cu", "note": "The lattice lengths are the unstrained crystal's, and the bare levels the strained film's.", "hse06_gap_eV": 3.14, "r2scan_rvv10_gap_without_spin_orbit_coupling_eV": 2.24, "spin_orbit_coupling_included": true, "bare_ionisation_energy_eV": 6.36, "bare_electron_affinity_eV": 3.23}, "fit": "3 cells of CuAlS₂(101) on 2 of SrTa₂O₆(100), with [13-1] along [01-1], in 85.5 Å² and 240 atoms; the film is strained by −3.7% and −4.2% in the plane and +4.0% along its normal", "values": {"valence_offset_eV": 3.64, "conduction_offset_eV": 1.98, "work_of_separation_J_per_m2": 1.4, "shortest_distance_across_A": 1.77, "interface_dipole_eV": 2.18, "alignment": "staggered (type II), with the lower conduction edge in SrTa₂O₆ and the higher valence edge in CuAlS₂"}, "standard_errors": {}, "definitions": {"valence_offset_eV": "The film's valence edge less the substrate's.", "conduction_offset_eV": "The film's conduction edge less the substrate's.", "work_of_separation_J_per_m2": "The energy to part the interface into two relaxed slabs, with the film still strained.", "shortest_distance_across_A": "The shortest distance between an atom of the substrate and one of the film.", "interface_dipole_eV": "How far joining raises the film's levels against the substrate's, from where a common vacuum level puts them."}, "search": ["the learned potential PET-MAD, with D3's dispersion, relaxed 32 placings of 2 pairs of endings, and has a work of separation of 1.52 J/m² for this one", "SrTa₂O₆ ends, before relaxing and in one cell of its face, in SrO₂, Ta₂O₂ at 1.3 Å, O₂ at 2.1 Å, O₂ at 2.9 Å", "CuAlS₂ ends, before relaxing and in one cell of its face, in S, Al at 0.6 Å, S at 1.1 Å, Al at 1.7 Å"], "other_endings": ["in the same DFT with CuAlS₂ ending in Cu, S at 0.6 Å, Cu at 1.2 Å, S at 1.8 Å, which ranks 0.69 J/m² behind: valence offset +2.88 eV, conduction offset +1.21 eV, dipole +1.20 eV and work of separation 0.71 J/m², with a bare ionisation energy of 6.15 eV for CuAlS₂ and Cu–O nearest across (its joined cell's furthest atom, of O, moved 0.72 Å)"], "bonding": "shortest distance across 1.77 Å (Al–O, the film's atom first); contacts within 1.17 times their covalent radii and 0.7 Å of both atoms' shortest: Al–O 4.7 per nm² at 1.77–1.87 Å, S–Ta 3.5 per nm² at 2.70–3.02 Å, S–Sr 5.8 per nm² at 2.79–3.23 Å", "structure": {"cell_A": [[5.608, 7.622, 0.0], [-5.608, 7.622, 0.0], [0.0, 0.0, 56.0]], "symbols": "O O Sr O Ta Ta O O O O O O Ta Ta O Sr O O O O Sr O Ta Ta O O O O O O Ta Ta O Sr O O O O Sr O Ta Ta O O O O O O Ta Ta O Sr O O O O Sr O Ta Ta O O O O O O Ta Ta O Sr O O O O Sr O Ta Ta O O O O O O Ta Ta O Sr O O O O Sr O Ta Ta O O O O O O Ta Ta O Sr O O O O Sr O Ta Ta O O O O O O Ta Ta O Sr O O O O Sr O Ta Ta O O O O O O Ta Ta O Sr O O Cu S Cu S Al S Al S Cu S Cu S Al S Al S Cu S Cu S Al S Al S Cu S Cu S Al S Al S Cu S Cu S Al S Al S Cu S Cu S Al S Al S Cu S Cu S Al S Al S Cu S Cu S Al S Al S Cu S Cu S Al S Al S Cu S Cu S Al S Al S Cu S Cu S Al S Al S Cu S Cu S Al S Al S", "substrate_atoms": 144, "positions_from_the_learned_potential_A": [[3.25, 7.79, 7.33], [-2.35, 11.27, 7.33], [-0.77, 9.53, 7.72], [1.99, 5.72, 8.77], [2.43, 7.59, 8.92], [2.44, 3.85, 8.92], [-2.86, 9.53, 9.28], [0.53, 3.45, 9.3], [-5.08, 7.98, 9.3], [-2.01, 11.88, 10.39], [3.59, 7.18, 10.39], [0.25, 5.72, 11.05], [-0.23, 7.63, 11.06], [-0.23, 11.42, 11.06], [-0.74, 9.53, 11.23], [2.58, 5.72, 12.26], [-4.39, 7.89, 12.36], [1.22, 3.55, 12.35], [4.38, 7.36, 12.89], [-1.22, 11.7, 12.89], [-2.59, 9.53, 13.06], [0.79, 5.72, 14.06], [0.21, 7.59, 14.19], [0.21, 3.84, 14.19], [-0.18, 9.53, 14.24], [2.02, 3.43, 14.97], [-3.59, 8.01, 14.97], [-0.78, 11.82, 15.79], [4.83, 7.24, 15.79], [2.62, 5.72, 16.51], [-2.59, 7.65, 16.56], [-2.59, 11.4, 16.56], [-2.01, 9.53, 16.7], [0.21, 5.72, 17.69], [-4.03, 7.89, 17.86], [1.58, 3.55, 17.86], [4.03, 7.36, 18.39], [-1.58, 11.7, 18.39], [-0.21, 9.53, 18.56], [2.01, 5.72, 19.56], [2.59, 7.59, 19.7], [2.59, 3.84, 19.7], [-2.62, 9.53, 19.75], [0.78, 3.43, 20.47], [-4.83, 8.01, 20.47], [-2.02, 11.82, 21.29], [3.59, 7.24, 21.29], [0.18, 5.72, 22.01], [-0.21, 7.65, 22.06], [-0.21, 11.4, 22.06], [-0.79, 9.53, 22.2], [2.59, 5.72, 23.2], [-4.38, 7.89, 23.37], [1.22, 3.55, 23.37], [4.38, 7.37, 23.93], [-1.23, 11.69, 23.92], [-2.58, 9.52, 24.03], [0.77, 5.71, 25.07], [0.17, 7.57, 25.23], [0.24, 3.83, 25.17], [-0.09, 9.51, 25.21], [2.14, 3.54, 25.82], [-3.59, 8.03, 25.99], [-0.53, 11.78, 26.87], [4.89, 7.36, 26.87], [3.01, 5.64, 27.62], [-2.53, 7.72, 27.52], [-2.44, 11.31, 27.4], [-1.81, 9.49, 27.36], [0.61, 5.39, 28.6], [-3.54, 8.28, 29.01], [1.73, 3.23, 28.51], [-2.36, 7.79, 7.33], [-2.35, 3.65, 7.33], [-0.77, 1.91, 7.72], [-3.62, 5.72, 8.77], [-3.17, 7.59, 8.92], [2.44, 11.47, 8.92], [2.75, 9.53, 9.28], [0.53, 11.08, 9.3], [0.52, 7.98, 9.3], [-2.01, 4.26, 10.39], [-2.02, 7.18, 10.39], [0.25, 13.34, 11.05], [5.37, 7.63, 11.06], [-0.23, 3.79, 11.06], [-0.74, 1.91, 11.23], [-3.02, 5.72, 12.26], [1.22, 7.89, 12.36], [1.22, 11.17, 12.35], [-1.22, 7.36, 12.89], [-1.22, 4.08, 12.89], [3.02, 9.53, 13.06], [0.79, 13.34, 14.06], [-5.4, 7.59, 14.19], [0.21, 11.46, 14.19], [-0.18, 1.91, 14.24], [2.02, 11.05, 14.97], [2.02, 8.01, 14.97], [-0.78, 4.19, 15.79], [-0.78, 7.24, 15.79], [-2.99, 5.72, 16.51], [3.02, 7.65, 16.56], [-2.59, 3.78, 16.56], [3.59, 9.53, 16.7], [0.21, 13.34, 17.69], [1.58, 7.89, 17.86], [1.58, 11.17, 17.86], [-1.58, 7.36, 18.39], [-1.58, 4.08, 18.39], [-0.21, 1.91, 18.56], [-3.59, 5.72, 19.56], [-3.02, 7.59, 19.7], [2.59, 11.46, 19.7], [2.99, 9.53, 19.75], [0.78, 11.05, 20.47], [0.78, 8.01, 20.47], [-2.02, 4.19, 21.29], [-2.02, 7.24, 21.29], [0.18, 13.34, 22.01], [5.4, 7.65, 22.06], [-0.21, 3.78, 22.06], [-0.79, 1.91, 22.2], [-3.02, 5.72, 23.2], [1.22, 7.89, 23.37], [1.22, 11.17, 23.37], [-1.24, 7.35, 23.94], [-1.22, 4.08, 23.93], [3.0, 9.52, 24.02], [0.76, 13.36, 25.04], [-5.39, 7.6, 25.19], [0.22, 11.46, 25.17], [-0.15, 1.93, 25.24], [2.08, 11.12, 25.88], [2.05, 7.87, 25.99], [-0.76, 4.18, 26.87], [-0.7, 7.18, 26.88], [-3.05, 5.8, 27.42], [3.06, 7.71, 27.53], [-2.57, 3.86, 27.43], [3.36, 9.59, 27.61], [0.25, 13.42, 28.59], [1.84, 7.45, 28.98], [2.19, 11.52, 29.15], [2.34, 4.91, 48.04], [3.64, 6.44, 48.67], [-0.79, 12.68, 47.41], [1.25, 8.5, 47.0], [3.08, 7.2, 46.65], [-0.89, 11.1, 45.86], [0.85, 4.76, 45.24], [2.56, 6.07, 44.72], [-1.37, 12.33, 44.02], [0.36, 8.6, 43.44], [2.06, 7.24, 42.85], [-1.87, 11.14, 42.17], [-0.18, 14.89, 41.62], [1.52, 6.03, 41.0], [3.2, 4.73, 40.35], [-0.72, 13.67, 39.81], [0.95, 7.21, 39.15], [-2.97, 11.14, 38.54], [4.35, 7.24, 37.95], [0.41, 6.06, 37.27], [2.1, 4.73, 36.72], [3.8, 6.03, 36.1], [-0.11, 12.37, 35.44], [1.66, 8.54, 34.95], [3.29, 7.16, 34.15], [-0.67, 11.11, 33.7], [1.11, 4.68, 33.01], [2.77, 6.03, 32.26], [-1.1, 12.28, 31.8], [0.62, 8.79, 31.34], [2.36, 7.64, 30.68], [-1.4, 11.07, 29.94], [-3.27, 7.45, 48.04], [-1.97, 8.98, 48.67], [-0.79, 7.6, 47.41], [1.25, 3.42, 47.0], [-2.53, 9.74, 46.65], [-0.89, 6.02, 45.86], [-4.76, 7.3, 45.24], [-3.04, 8.62, 44.72], [-1.37, 7.25, 44.02], [0.36, 3.52, 43.44], [-3.54, 9.78, 42.85], [-1.87, 6.06, 42.17], [-0.18, 9.81, 41.62], [-4.09, 8.58, 41.0], [-2.41, 7.27, 40.35], [-0.72, 8.59, 39.81], [0.95, 2.13, 39.15], [-2.97, 6.06, 38.54], [-1.26, 9.78, 37.95], [0.41, 0.98, 37.27], [-3.5, 7.27, 36.72], [-1.81, 8.58, 36.1], [-0.11, 7.28, 35.45], [1.59, 3.52, 34.9], [-2.4, 9.7, 34.17], [-0.59, 6.09, 33.63], [-4.3, 7.31, 33.06], [-2.84, 8.74, 32.17], [-1.06, 7.46, 31.89], [0.63, 3.5, 31.14], [-3.44, 9.83, 29.99], [-1.59, 6.19, 30.13], [2.34, 9.99, 48.04], [-1.97, 3.9, 48.67], [-0.79, 2.52, 47.41], [-4.36, 5.96, 47.0], [-2.53, 4.66, 46.65], [4.71, 8.56, 45.86], [0.85, 9.84, 45.24], [2.56, 11.16, 44.72], [-1.37, 2.17, 44.02], [0.36, 13.68, 43.44], [2.06, 12.32, 42.85], [3.74, 8.6, 42.17], [-0.18, 4.73, 41.62], [1.52, 11.12, 41.0], [3.2, 9.81, 40.35], [-0.72, 3.51, 39.81], [0.95, 12.29, 39.15], [2.64, 8.6, 38.54], [-1.26, 4.7, 37.95], [0.41, 11.14, 37.27], [2.1, 9.81, 36.72], [-1.81, 3.49, 36.1], [-0.11, 2.19, 35.45], [-3.97, 6.02, 34.92], [-2.26, 4.69, 34.22], [-0.53, 0.87, 33.7], [1.15, 9.87, 33.23], [2.99, 10.96, 32.45], [-0.88, 2.07, 31.82], [0.76, 13.45, 31.42], [-3.1, 4.63, 30.71], [4.42, 8.26, 30.13]], "relaxed_positions_A": [[3.25, 7.79, 7.33], [-2.35, 11.27, 7.33], [-0.77, 9.53, 7.72], [1.99, 5.72, 8.77], [2.43, 7.59, 8.92], [2.44, 3.85, 8.92], [-2.86, 9.53, 9.28], [0.53, 3.45, 9.3], [-5.08, 7.98, 9.3], [-2.01, 11.88, 10.39], [3.59, 7.18, 10.39], [0.25, 5.72, 11.05], [-0.23, 7.63, 11.06], [-0.23, 11.42, 11.06], [-0.74, 9.53, 11.23], [2.58, 5.72, 12.26], [-4.39, 7.89, 12.36], [1.22, 3.55, 12.35], [4.38, 7.36, 12.89], [-1.22, 11.7, 12.89], [-2.59, 9.53, 13.06], [0.79, 5.72, 14.06], [0.21, 7.59, 14.19], [0.21, 3.84, 14.19], [-0.18, 9.53, 14.24], [2.02, 3.43, 14.97], [-3.59, 8.01, 14.97], [-0.78, 11.82, 15.79], [4.83, 7.24, 15.79], [2.62, 5.72, 16.51], [-2.59, 7.65, 16.56], [-2.59, 11.4, 16.56], [-2.01, 9.53, 16.7], [0.21, 5.72, 17.69], [-4.03, 7.89, 17.86], [1.58, 3.55, 17.86], [4.03, 7.36, 18.39], [-1.58, 11.7, 18.39], [-0.21, 9.53, 18.56], [2.01, 5.72, 19.56], [2.59, 7.59, 19.7], [2.59, 3.84, 19.7], [-2.62, 9.53, 19.75], [0.78, 3.43, 20.47], [-4.83, 8.01, 20.47], [-2.02, 11.82, 21.29], [3.59, 7.24, 21.29], [0.18, 5.72, 22.01], [-0.21, 7.65, 22.06], [-0.21, 11.4, 22.06], [-0.79, 9.53, 22.2], [2.59, 5.72, 23.2], [-4.38, 7.89, 23.37], [1.22, 3.55, 23.37], [4.39, 7.37, 23.91], [-1.23, 11.69, 23.9], [-2.57, 9.51, 24.06], [0.78, 5.71, 25.06], [0.18, 7.56, 25.24], [0.24, 3.82, 25.18], [-0.11, 9.51, 25.21], [2.13, 3.53, 25.83], [-3.59, 8.02, 26.0], [-0.55, 11.77, 26.85], [4.87, 7.34, 26.85], [2.99, 5.63, 27.61], [-2.54, 7.7, 27.57], [-2.46, 11.3, 27.44], [-1.83, 9.47, 27.36], [0.61, 5.37, 28.65], [-3.6, 8.29, 29.0], [1.7, 3.2, 28.51], [-2.36, 7.79, 7.33], [-2.35, 3.65, 7.33], [-0.77, 1.91, 7.72], [-3.62, 5.72, 8.77], [-3.17, 7.59, 8.92], [2.44, 11.47, 8.92], [2.75, 9.53, 9.28], [0.53, 11.08, 9.3], [0.52, 7.98, 9.3], [-2.01, 4.26, 10.39], [-2.02, 7.18, 10.39], [0.25, 13.34, 11.05], [5.37, 7.63, 11.06], [-0.23, 3.79, 11.06], [-0.74, 1.91, 11.23], [-3.02, 5.72, 12.26], [1.22, 7.89, 12.36], [1.22, 11.17, 12.35], [-1.22, 7.36, 12.89], [-1.22, 4.08, 12.89], [3.02, 9.53, 13.06], [0.79, 13.34, 14.06], [-5.4, 7.59, 14.19], [0.21, 11.46, 14.19], [-0.18, 1.91, 14.24], [2.02, 11.05, 14.97], [2.02, 8.01, 14.97], [-0.78, 4.19, 15.79], [-0.78, 7.24, 15.79], [-2.99, 5.72, 16.51], [3.02, 7.65, 16.56], [-2.59, 3.78, 16.56], [3.59, 9.53, 16.7], [0.21, 13.34, 17.69], [1.58, 7.89, 17.86], [1.58, 11.17, 17.86], [-1.58, 7.36, 18.39], [-1.58, 4.08, 18.39], [-0.21, 1.91, 18.56], [-3.59, 5.72, 19.56], [-3.02, 7.59, 19.7], [2.59, 11.46, 19.7], [2.99, 9.53, 19.75], [0.78, 11.05, 20.47], [0.78, 8.01, 20.47], [-2.02, 4.19, 21.29], [-2.02, 7.24, 21.29], [0.18, 13.34, 22.01], [5.4, 7.65, 22.06], [-0.21, 3.78, 22.06], [-0.79, 1.91, 22.2], [-3.02, 5.72, 23.2], [1.22, 7.89, 23.37], [1.22, 11.17, 23.37], [-1.23, 7.35, 23.92], [-1.21, 4.08, 23.91], [3.01, 9.51, 24.06], [0.75, 13.36, 25.03], [-5.37, 7.59, 25.21], [0.22, 11.45, 25.17], [-0.17, 1.93, 25.24], [2.08, 11.13, 25.86], [2.04, 7.88, 26.0], [-0.76, 4.2, 26.86], [-0.71, 7.17, 26.86], [-3.09, 5.8, 27.38], [3.05, 7.71, 27.56], [-2.58, 3.87, 27.43], [3.35, 9.6, 27.57], [0.22, 13.42, 28.58], [1.82, 7.44, 28.97], [2.17, 11.52, 29.12], [2.34, 4.91, 48.03], [3.64, 6.44, 48.66], [-0.79, 12.68, 47.4], [1.25, 8.49, 46.99], [3.08, 7.2, 46.64], [-0.89, 11.09, 45.85], [0.85, 4.76, 45.22], [2.56, 6.07, 44.71], [-1.37, 12.33, 44.01], [0.36, 8.6, 43.43], [2.06, 7.23, 42.83], [-1.87, 11.14, 42.15], [-0.18, 14.89, 41.61], [1.52, 6.03, 40.99], [3.2, 4.72, 40.34], [-0.72, 13.67, 39.8], [0.95, 7.21, 39.14], [-2.97, 11.14, 38.53], [4.34, 7.23, 37.94], [0.41, 6.06, 37.26], [2.1, 4.73, 36.71], [3.8, 6.03, 36.09], [-0.11, 12.37, 35.45], [1.63, 8.55, 34.93], [3.28, 7.16, 34.16], [-0.68, 11.13, 33.68], [1.08, 4.71, 33.02], [2.76, 6.04, 32.24], [-1.11, 12.3, 31.81], [0.59, 8.81, 31.29], [2.34, 7.65, 30.68], [-1.43, 11.08, 29.93], [-3.27, 7.45, 48.03], [-1.97, 8.98, 48.66], [-0.79, 7.6, 47.4], [1.25, 3.41, 46.99], [-2.53, 9.74, 46.64], [-0.89, 6.01, 45.85], [-4.76, 7.3, 45.22], [-3.05, 8.61, 44.71], [-1.37, 7.24, 44.01], [0.36, 3.51, 43.43], [-3.54, 9.77, 42.83], [-1.87, 6.06, 42.15], [-0.18, 9.81, 41.61], [-4.09, 8.57, 40.99], [-2.41, 7.26, 40.34], [-0.72, 8.59, 39.8], [0.95, 2.13, 39.14], [-2.97, 6.05, 38.53], [-1.26, 9.77, 37.94], [0.41, 0.97, 37.26], [-3.51, 7.27, 36.71], [-1.81, 8.57, 36.09], [-0.12, 7.27, 35.44], [1.58, 3.52, 34.88], [-2.4, 9.71, 34.18], [-0.62, 6.11, 33.59], [-4.33, 7.33, 33.06], [-2.86, 8.77, 32.14], [-1.08, 7.49, 31.87], [0.6, 3.52, 31.12], [-3.47, 9.82, 30.02], [-1.65, 6.24, 30.06], [2.34, 9.99, 48.03], [-1.97, 3.9, 48.66], [-0.79, 2.51, 47.4], [-4.36, 5.95, 46.99], [-2.53, 4.66, 46.64], [4.71, 8.55, 45.85], [0.85, 9.84, 45.22], [2.56, 11.15, 44.71], [-1.37, 2.16, 44.01], [0.36, 13.68, 43.43], [2.06, 12.31, 42.83], [3.74, 8.6, 42.15], [-0.18, 4.73, 41.61], [1.52, 11.11, 40.99], [3.2, 9.81, 40.34], [-0.72, 3.51, 39.8], [0.95, 12.29, 39.14], [2.64, 8.6, 38.53], [-1.26, 4.69, 37.94], [0.41, 11.14, 37.26], [2.1, 9.81, 36.71], [-1.81, 3.49, 36.09], [-0.12, 2.19, 35.45], [-3.98, 6.03, 34.9], [-2.27, 4.69, 34.23], [-0.56, 0.89, 33.67], [1.12, 9.89, 33.2], [2.97, 10.97, 32.43], [-0.89, 2.08, 31.82], [0.74, 13.48, 31.39], [-3.13, 4.63, 30.7], [4.39, 8.27, 30.08]], "largest_force_eV_per_A": 0.018}, "notes_on_the_results": {"warnings": ["In the slab of CuAlS₂, the elements' potentials have shifted from the bulk's by amounts that differ by 0.29 eV, and their mean places its edges."]}, "run_times": ["structure search with the learned potential PET-MAD and D3 (240 atoms): 596 s on 16 vCPUs (AMD EPYC).", "r²SCAN+rVV10 potentials and edges of a bulk crystal in our DFT code, 2 runs (8 to 36 atoms): 6 to 10 s each on 16 vCPUs (AMD EPYC).", "HSE06 band edges of a bulk crystal in our DFT code (36 atoms): 20 s on 60 vCPUs (AMD EPYC).", "HSE06 band edges of a bulk crystal in our DFT code (8 atoms): 15 s on 16 vCPUs (AMD EPYC).", "r²SCAN+rVV10 relaxation of a slab in our DFT code, 5 runs (96 to 240 atoms): 73 to 935 s each on 16 vCPUs (Intel Xeon).", "r²SCAN+rVV10 single point of a slab in our DFT code, 2 runs (240 atoms): 591 to 910 s each on 60 vCPUs (Intel Xeon).", "r²SCAN+rVV10 single point of a slab in our DFT code, 3 runs (96 to 144 atoms): 130 to 354 s each on 16 vCPUs (Intel Xeon)."]}